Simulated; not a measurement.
{"property": "local vibrational modes of a defect", "host": "silicon", "formula": "Si", "defect": "Bi on a site of Si paired with an interstitial Cl", "symbol": "Bi_Si–Cl_i", "charge": "0", "space_group_of_the_host": "Fd-3m", "series": ["Local modes of an interstitial Cl paired with another defect, in silicon", "Local modes of Bi_Si–Cl_i in silicon, by charge", "Local modes of Bi_Si–Cl_i(0) across hosts"], "method": "Every value is calculated by DFT, and not measured, in the plane-wave PAW program VASP 6.6.1, and is in the meta-GGA r²SCAN unless it's under another method's name. The cell has 216 sites, on the lattice of r²SCAN in our DFT code, with one mean-value k-point, a cutoff of 500 eV and the PAW files Bi_d_GW, Cl_GW and Si. Each run began with a rough one in PBEsol. The form and spin that it starts from were the lowest at this charge in HSE06, in a search of many sites, shapes and spins in our DFT code, on an earlier build, in which this charge is stable for some Fermi levels. That leaves out states whose carrier spreads into the host's bands. Such a search misses a lower form in about 4% of cases. r²SCAN relaxed that start, and moved the light atom (Cl#1) by ±0.02 Å along three axes. The other force constants began as the perfect supercell's in r²SCAN, with guessed springs for new bonds. Those that a local mode needs were then calculated, by further moves along it, until at least 95% of it lay along calculated moves. That analysis is by our own code. To compare methods, the GGAs PBEsol and RPBE were each set to relax the defect in that cell, and to move it there along the highest of those modes, up to three (only the highest of a degenerate set), allowing for a small change in their shape. All keep that one lattice. Each method's own would change its values. There is no dispersion term, spin–orbit coupling, temperature or zero-point expansion of the lattice.", "lab_check": "For modes of heavier atoms, r²SCAN passed a check against 45 measured lines in semiconductors, with none in an oxide. It found no mode for one. Its harmonic values of the rest were 2.0% off on average and 9% at worst, and its changes between defects in one host were 8% off, with the right sign in 269 of the 270 that were over 3%. HSE06 was about 2% off, and PBEsol and RPBE 3 to 4% too low. Over both H and heavier atoms, 45 isotope shifts were 4.6% off. Most of the measured lines were read in abstracts, reviews and tables, and no mode in a gap of the host's bands was among them.", "known_error": "In four defects in silicon, a 2×2×2 k-mesh changed the local modes in this cell by at most 1.3%. But it changed the two of H beside Pt by 6% and 25%, and H beside Ag didn't converge on it, so a defect with a deep level and a soft bond can be much further off. Harder PAW files at 950 eV changed 115 defects' modes by 0.5% on average and 7% at most. Moving every atom changed three defects' by at most 0.2%. A mode near a band's edge can count as local in one cell and not in another, and one can be missed if it's weakly localised, above all in a gap, or if it lies mostly on a displaced neighbour. Under 1,000 cm⁻¹ HSE06's values, which come from its forces, are now and then rough. ", "definitions": "A local mode here lies outside the perfect crystal's phonon bands (over 1% above their top, or in a gap and 2.5% clear of them), and has at least 30% of its kinetic energy on the light atoms and their neighbours. The defect's other atoms may have modes of their own, which are given apart, and only where they were calculated and lie over 2% above the bands. The point group is that of the atoms within about 3 Å of the defect, to 0.05 Å. Modes that it makes degenerate are given as one, at their mean, since the cell's shape and its k-points can split them, and can lower the point group too. Wavenumbers are harmonic unless they're called anharmonic, and are for each element's commonest isotope. Whether a mode shows in infrared absorption or Raman scattering isn't calculated. A light atom's force constants and own wavenumbers are with every other atom held, along its three principal axes, and aren't lines of a spectrum. Its quartiles are those of the wavenumbers among which its kinetic energy along that axis is shared once all atoms move. Inside the host's bands these are rough, since they rest mostly on the perfect crystal's force constants, and are no sharp lines. A small v is a vacancy.", "notes": ["In a cell of 64 sites with one k-point its structure, its electrons or its highest mode changed, so the methods aren't compared there, and HSE06 wasn't run.", "Its values may then still depend on the cell's size and the k-points."], "structure_in_r²SCAN": {"shape": "One Cl lies between the sites, with 1 Si at 2.09 Å and 1 Bi at 2.71 Å. One Bi lies between the sites, with 8 Si at 2.61 to 3.36 Å and 1 Cl at 2.71 Å. A 4-fold site of Si is empty, 1.37 Å from the Cl and 1.46 Å from the Bi. Those two atoms are 2.71 Å apart.", "point_group": "C1, but within 0.15 Å of Cs", "atoms_Å": {"Cl#1": "0.000 0.000 0.000", "Si#2": "-0.512 1.391 1.473", "Bi#3": "2.129 -1.222 -1.137", "Si#4": "1.308 2.401 2.480"}, "largest_force_left_eV/Å": 0.009}, "electrons_in_r²SCAN": {"net_spin_μB": 0, "least_gap_within_one_spin_at_the_k_point_eV": 0.71, "energies_of_other_net_spins_above_it_unrelaxed_eV": {"2 μB": 0.7}}, "top_of_the_host's_phonon_bands_in_r²SCAN": "519 cm⁻¹, from the force constants of a perfect cell of 216 sites.", "local_modes": [{"r²SCAN_wavenumber_cm⁻¹": 533, "degeneracy": 1, "lies": "3% above the host's phonon bands", "motion": "It's mostly a motion of other atoms, with under a tenth of its kinetic energy on Cl#1.", "shares_of_its_kinetic_energy": {"Si#2": 0.38, "Si#4": 0.28, "Cl#1": 0.09}, "moves_for_a_longest_of_1": {"Cl#1": "0.14 -0.29 -0.30", "Si#2": "0.57 0.57 0.59", "Si#4": "-0.82 -0.14 -0.18"}, "changes_of_bonds_with_those_moves": {"Cl#1–Si#2": 1.09, "Cl#1–Bi#3": -0.36}, "isotopes_in_r²SCAN": [{"change": "³⁷Cl in place of ³⁵Cl at Cl#1", "wavenumber_cm⁻¹": 532, "shift_cm⁻¹": -1.2}], "by_method_cm⁻¹": {"r²SCAN": 533, "PBEsol": 519, "RPBE": 526}, "methods'_range_as_%_of_their_mean": 2.7}], "light_atoms_in_r²SCAN": [{"atom": "Cl#1", "neighbours_Å": {"Si#2": 2.089, "Bi#3": 2.705}, "angle_between_them_°": 142, "principal_axes": [{"axis": "-0.42 0.63 0.65", "force_constant_eV/Å²": 19.0, "own_wavenumber_cm⁻¹": 385, "quartiles_cm⁻¹": [210, 460, 470]}, {"axis": "0.91 0.24 0.34", "force_constant_eV/Å²": 3.44, "own_wavenumber_cm⁻¹": 164, "quartiles_cm⁻¹": [110, 150, 190]}, {"axis": "-0.06 -0.73 0.68", "force_constant_eV/Å²": 0.61, "own_wavenumber_cm⁻¹": 69, "quartiles_cm⁻¹": [30, 30, 30]}]}], "bonds_by_method_Å": {"Cl#1–Si#2": {"r²SCAN": 2.089, "PBEsol": 2.128, "RPBE": 2.122}}, "host_crystal": {"primitive_cell_Å": ["0.0000 2.7221 -2.7221", "-2.7221 -2.7221 0.0000", "0.0000 2.7221 2.7221"], "supercell_matrices": {"216 sites": [[-3, -6, -3], [-3, 0, 3], [-3, 0, -3]]}}, "run_times": ["r²SCAN relaxation, force constants and local modes, in VASP, in the main cell (217 atoms): 5,276 s on 32 vCPUs (AMD EPYC).", "r²SCAN relaxation and displacements, in VASP, in the small cell (65 atoms): 474 s on 16 vCPUs (AMD EPYC).", "PBEsol relaxation and displacements, in VASP, in the main cell (217 atoms): 1,358 s on 32 vCPUs (AMD EPYC).", "RPBE relaxation and displacements, in VASP, in the main cell (217 atoms): 973 s on 32 vCPUs (AMD EPYC).", "r²SCAN single point at another spin, in VASP, in the main cell (217 atoms): 399 s on 32 vCPUs (Intel Xeon)."]}